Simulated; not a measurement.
{"formula": "BaSr2Au4", "space_group": "Immm", "property": "plasma frequency and Fermi velocity", "method": {"name": "r²SCAN", "program": "The DFT code and BoltzTraP2 26.3.1", "known_error": "In our tests on 28 metals, its plasma frequencies missed the measured ones by 13% in the median and were mostly too high, most of all in the magnets Fe and FeSn, at 1.7 and 2.6 times the measured."}, "notes": ["BoltzTraP2 interpolated the bands from 477 irreducible k-points. The sums over the Fermi surface are at 300 K, without spin–orbit coupling. The plasma frequency is Drude's, unscreened. All electrons are taken to have one mean free path λ, which isn't calculated. Correlations that make electrons heavier are left out."], "values": {"plasma_frequency_eV": 3.61, "rms_fermi_velocity_1e5_m_per_s": 5.87, "resistivity_times_mean_free_path_1e-16_ohm_m2": 24.3, "lowest_plasma_frequency_eV": 3.21, "highest_plasma_frequency_eV": 4.04, "resistivity_times_mean_free_path_along_best_axis_1e-16_ohm_m2": 19.5, "resistivity_times_mean_free_path_along_worst_axis_1e-16_ohm_m2": 30.4}, "structure": {"cell": {"a": 4.285, "b": 4.648, "c": 20.488}, "sites": [["Ba", "2a", 0, 0, 0], ["Sr", "4j", 0.5, 0, 0.3147], ["Au", "4i", 0, 0, 0.4308], ["Au", "4j", 0.5, 0, 0.1536]], "relaxed_in": "r²SCAN", "starting_structure": "a guess, made by putting other elements into another crystal's structure, and relaxing or resizing it with learned potentials"}, "ground_state": {"method": "r²SCAN", "program": "dft", "energy_above_hull_meV_per_atom": 0, "magnetic_order": "none"}, "notes_on_the_results": {"notes": ["The plasma frequency is 4.04 eV along b, 3.54 along a and 3.21 along c, with a root mean square of 3.61. On their own k-mesh, these sums have 0.42 states per eV and atom at the Fermi level.", "The resistivity times λ is 19.5 × 10⁻¹⁶ Ω m² along b, 25.4 along a and 30.4 along c, with a harmonic mean of 24.3."]}, "run_times": {"this_property": ["r²SCAN single point with band energies (7 atoms, 243 k-points, bands at 76 k-points): 25 s on 4 vCPUs (AMD EPYC).", "r²SCAN single point with band energies, 4 runs (7 atoms, 243 k-points): from 13 s (bands at 192 k-points) to 25 s (bands at 320 k-points) on 16 vCPUs, summing to 76 s.", "BoltzTraP2, band interpolation and Boltzmann transport, 3 runs (7 atoms, 4 bands): from 7 s (192 irreducible k-points) to 10 s (477 irreducible k-points) on 4 vCPUs (Intel Xeon), summing to 25 s.", "Together these used 24 vCPU-minutes."]}}